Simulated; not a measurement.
{"title": "Ordered monolayers of R–PO(OH)₂ (R = 11-aminoundecyl) on bare Cu(111)", "method": "Plane-wave PAW DFT in VASP 6.6.1, at 0 K with no vibrations. rev-vdW-DF2 relaxed the structures, and r²SCAN+rVV10, optB88-vdW and BEEF-vdW are single points on those. The three vdW-DFs use VASP's recommended PAW datasets at 500 eV, and r²SCAN+rVV10 harder ones at 600 eV. The single points have real-space projectors, a dipole correction and on a metal a finer mesh of k-points than the relaxations. Smearing is Gaussian, of 0.15 eV on a metal and otherwise 0.03, and energies are extrapolated to none. At each density, rigid molecules with extended chains were packed from random starts, the learned potential PET-MAD-S with D3 relaxed and varied the best of those, and DFT relaxed the lowest few. The free molecule is the lowest of up to four conformers, with its chain extended. A second search on the potential began from the lowest arrangements of the heads and their protons that it had found with ethyl tails.", "known_errors": "This kind of calculation missed our marks against measured monolayers, each of which was compared at its measured density, or else at the one with the lowest energy per molecule. For 33 layers the change of work function was off by 0.5 to 0.6 eV (69 to 87%, by the functional), mostly too negative, which is about as poor as guessing one value. Only 8 of those were measured from a clean face, and there rev-vdW-DF2 was off by 0.4 eV (56%). The tilts of 22 were off by 23° (109%), mostly too large. The thicknesses of 13 were off by 18%, and the densities of 18 by 19%, both mostly too small. The energies are unchecked. A second, harder search of 55 random layers found a packing over 0.1 eV lower for 3 of them, by up to 0.3 eV (16%). It moved their changes of work function, which depend strongly on the packing, by about 0.14 eV (12%) on average, and by up to 1.6 eV. Finer k-points moved 16 layers' energies by at most 0.02 eV (0.3% on average). The layer is a perfect crystal with at most three molecules in its cell, on a flat face. So small a cell can space the heads unevenly, which overstates a layer's crowding. A real layer has disordered chains, domains and pinholes, and may rebuild the face, as thiolates do on Cu, Ag and Au by binding adatoms. The search started from the stated form of the head, with acidic protons free to move, so another form may be lower. No barrier to forming the layer, or to its falling apart, was calculated. The energies leave out the entropy that a gas loses on binding, and any solvent, so they don't by themselves say which density forms. ", "face": {"name": "bare Cu(111)", "made": "The slab was cut from the bulk crystal, with 4 atomic layers. The lowest 2 are held at the bulk's places. It keeps the lattice constants of r²SCAN+rVV10, and was relaxed again in each layer's own cell."}, "molecule": {"formula": "C₁₁H₂₆NO₃P", "smiles": "OP(=O)(O)CCCCCCCCCCCN", "R": "11-aminoundecyl"}, "equation": "R–PO(OH)₂ → RPO₃H* + ½ H₂", "notation": "* marks what is on the face, and a negative energy is downhill from the clean face and the gas. A tilt is from the face's normal, and the thickness runs from the clean face's highest atom to each molecule's highest, both other than H, and is averaged over the cell's molecules. The change of work function is that of the vacuum level over the face, against that under the slab.", "layers": [{"molecules_per_nm²": 5.21, "area_per_molecule_Å²": 19.2, "molecules_in_the_cell": 2, "k_points": "5×10", "energy_of_the_equation_per_molecule_eV": {"rev-vdW-DF2": -2.24, "r²SCAN+rVV10": -2.59, "optB88-vdW": -2.79, "BEEF-vdW": -1.39}, "energy_per_area_in_rev-vdW-DF2_eV_per_nm²": -11.7, "change_of_work_function_eV": {"rev-vdW-DF2": -0.94, "r²SCAN+rVV10": -1.0, "optB88-vdW": -0.88, "BEEF-vdW": -0.76}, "work_function_of_the_clean_slab_eV": {"rev-vdW-DF2": 5.07, "r²SCAN+rVV10": 4.95, "optB88-vdW": 5.09, "BEEF-vdW": 4.99}, "tilt_of_each_tail_degrees": [30, 30], "thickness_Å": 16.4, "gauche_bonds_within_the_cell's_tails": 0, "each_molecule's_bonds_to_the_face_Å": ["O–Cu 2.04, O–Cu 2.08", "O–Cu 2.01, O–Cu 2.06, O–Cu 2.21"], "packings_relaxed_with_the_potential": 240, "DFT's_other_packings_above_it_eV_per_molecule": [0.03, 0.07, 0.21]}, {"molecules_per_nm²": 4.55, "area_per_molecule_Å²": 22.0, "molecules_in_the_cell": 1, "k_points": "8×9", "energy_of_the_equation_per_molecule_eV": {"rev-vdW-DF2": -2.25, "r²SCAN+rVV10": -2.56, "optB88-vdW": -2.8, "BEEF-vdW": -1.45}, "energy_per_area_in_rev-vdW-DF2_eV_per_nm²": -10.2, "change_of_work_function_eV": {"rev-vdW-DF2": -0.49, "r²SCAN+rVV10": -0.54, "optB88-vdW": -0.41, "BEEF-vdW": -0.32}, "work_function_of_the_clean_slab_eV": {"rev-vdW-DF2": 5.06, "r²SCAN+rVV10": 4.94, "optB88-vdW": 5.06, "BEEF-vdW": 4.98}, "tilt_of_each_tail_degrees": [41], "thickness_Å": 14.8, "gauche_bonds_within_the_cell's_tails": 0, "each_molecule's_bonds_to_the_face_Å": ["O–Cu 2.06, O–Cu 2.06"], "packings_relaxed_with_the_potential": 236, "DFT's_other_packings_above_it_eV_per_molecule": [0.01, 0.01]}, {"molecules_per_nm²": 3.64, "area_per_molecule_Å²": 27.4, "molecules_in_the_cell": 1, "k_points": "7×10", "energy_of_the_equation_per_molecule_eV": {"rev-vdW-DF2": -2.23, "r²SCAN+rVV10": -2.6, "optB88-vdW": -2.75, "BEEF-vdW": -1.48}, "energy_per_area_in_rev-vdW-DF2_eV_per_nm²": -8.1, "change_of_work_function_eV": {"rev-vdW-DF2": -1.92, "r²SCAN+rVV10": -2.0, "optB88-vdW": -1.88, "BEEF-vdW": -1.76}, "work_function_of_the_clean_slab_eV": {"rev-vdW-DF2": 5.07, "r²SCAN+rVV10": 4.95, "optB88-vdW": 5.08, "BEEF-vdW": 4.99}, "tilt_of_each_tail_degrees": [53], "thickness_Å": 12.2, "gauche_bonds_within_the_cell's_tails": 0, "each_molecule's_bonds_to_the_face_Å": ["O–Cu 2.08, O–Cu 2.12, O–Cu 2.27"], "packings_relaxed_with_the_potential": 239, "DFT's_other_packings_above_it_eV_per_molecule": [0.01, 0.02]}], "between_the_densities": {"molecules_per_nm²_with_the_lowest_energy_per_molecule": {"rev-vdW-DF2": 4.55, "r²SCAN+rVV10": 3.64, "optB88-vdW": 4.55, "BEEF-vdW": 3.64}, "one_density_is_within_0.05_eV_of_the_lowest_in_every_method": true, "energy_of_each_added_molecule_eV": {"from 3.64 to 4.55 per nm²": {"rev-vdW-DF2": -2.3, "r²SCAN+rVV10": -2.4, "optB88-vdW": -3.0, "BEEF-vdW": -1.4}, "from 4.55 to 5.21 per nm²": {"rev-vdW-DF2": -2.2, "r²SCAN+rVV10": -2.8, "optB88-vdW": -2.8, "BEEF-vdW": -1.0}}, "note": "An added molecule's energy is a small difference between two layers, which magnifies their errors several times."}, "structure_of_one_layer": {"molecules_per_nm²": 4.55, "cell_Å": [[-2.518, 4.36, 0.0], [-3.776, -2.18, 0.0], [0.0, 0.0, 42.0]], "atoms_Å": ["Cu -2.52 1.45 1.00 held", "Cu -1.26 0.73 3.06 held", "Cu 0.02 0.01 5.11", "Cu -5.00 1.46 7.14", "Cu -1.26 -0.73 1.00 held", "Cu -2.52 2.91 3.06 held", "Cu -1.24 2.17 5.16", "Cu -3.73 -0.73 7.23", "Cu -3.78 -0.73 1.00 held", "Cu -2.52 -1.45 3.06 held", "Cu -3.74 2.19 5.14", "Cu -2.52 1.48 7.29", "Cu -5.04 1.45 1.00 held", "Cu -3.78 0.73 3.06 held", "Cu -2.51 0.01 5.17", "Cu -1.21 -0.71 7.19", "O -2.54 1.36 9.35", "P -1.17 1.12 10.04", "O -0.14 0.52 9.06", "O -0.64 2.47 10.65", "C -1.44 0.01 11.43", "C -0.25 -0.18 12.37", "C -0.55 -1.26 13.42", "C 0.65 -1.59 14.31", "C 0.33 -2.66 15.35", "C 1.52 -3.04 16.23", "C 1.19 -4.10 17.27", "C 2.38 -4.49 18.15", "C 2.03 -5.54 19.21", "C 3.21 -5.92 20.10", "C 2.86 -6.97 21.15", "N 4.02 -7.30 21.97", "H 0.08 2.95 10.08", "H -2.32 0.39 11.98", "H -1.74 -0.95 10.98", "H -0.01 0.77 12.87", "H 0.63 -0.48 11.79", "H -0.88 -2.18 12.90", "H -1.40 -0.94 14.04", "H 1.49 -1.92 13.68", "H 1.00 -0.67 14.82", "H -0.04 -3.57 14.84", "H -0.50 -2.31 15.99", "H 1.92 -2.14 16.73", "H 2.35 -3.40 15.58", "H 0.37 -3.73 17.92", "H 0.79 -5.00 16.77", "H 2.78 -3.59 18.65", "H 3.20 -4.87 17.51", "H 1.21 -5.15 19.84", "H 1.63 -6.44 18.71", "H 3.62 -5.03 20.61", "H 4.03 -6.31 19.46", "H 2.40 -7.85 20.64", "H 2.07 -6.58 21.82", "H 4.73 -7.79 21.42", "H 3.75 -7.94 22.73"]}, "run_times": ["rev-vdW-DF2 relaxation of a molecule in VASP, with the learned potential PET-MAD-S choosing the steps, 4 runs (42 atoms): 250 to 518 s each on 32 vCPUs (AMD EPYC, Intel Xeon).", "single points of a molecule in VASP, in rev-vdW-DF2, optB88-vdW, BEEF-vdW (42 atoms): 497 s on 32 vCPUs (AMD EPYC).", "single points of a molecule in VASP, in r²SCAN+rVV10 (42 atoms): 528 s on 32 vCPUs (Intel Xeon).", "rev-vdW-DF2 relaxation of a molecule in VASP, with the learned potential PET-MAD-S choosing the steps (2 atoms): 160 s on 8 vCPUs (AMD EPYC).", "single points of a molecule in VASP, in rev-vdW-DF2, optB88-vdW, BEEF-vdW (2 atoms): 206 s on 8 vCPUs (AMD EPYC).", "single points of a molecule in VASP, in r²SCAN+rVV10 (2 atoms): 183 s on 8 vCPUs (AMD EPYC).", "search over packings with the learned potential PET-MAD-S and D3, 6 runs (52 to 110 atoms): 348 to 854 s each on 32 vCPUs (AMD EPYC, Intel Xeon).", "rev-vdW-DF2 relaxation in VASP, with the learned potential PET-MAD-S choosing the steps, 10 runs (57 to 110 atoms): 1,012 to 4,887 s each on 32 vCPUs (AMD EPYC, Intel Xeon).", "rev-vdW-DF2 relaxation in VASP, with the learned potential PET-MAD-S choosing the steps, 7 runs (16 to 28 atoms): 525 to 1,316 s each on 16 vCPUs (AMD EPYC).", "single points in VASP, in rev-vdW-DF2, optB88-vdW, BEEF-vdW, 4 runs (57 to 110 atoms): 1,550 to 4,020 s each on 32 vCPUs (AMD EPYC).", "single points in VASP, in r²SCAN+rVV10, 6 runs (16 to 110 atoms): 890 to 4,420 s each on 32 vCPUs (AMD EPYC).", "single points in VASP, in rev-vdW-DF2, with spin, 3 runs (57 to 110 atoms): 797 to 1,741 s each on 32 vCPUs (AMD EPYC).", "single points in VASP, in rev-vdW-DF2, optB88-vdW, BEEF-vdW, 4 runs (16 to 28 atoms): 1,623 to 3,507 s each on 16 vCPUs (AMD EPYC, Intel Xeon).", "search over packings with the learned potential PET-MAD-S and D3, 12 runs (28 to 61 atoms): 178 to 596 s each on 16 vCPUs (AMD EPYC, Intel Xeon)."]}